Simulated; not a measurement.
{"subject": "Diffusion of the N interstitial along the Σ5 (310)[001] symmetric tilt boundary of TiN (rock salt)", "series": ["Interstitials diffusing along the Σ5 (310)[001] symmetric tilt boundary of TiN (rock salt), in which the moving element changes", "Diffusion of the N interstitial along grain boundaries of TiN (rock salt), in which the boundary changes"], "method": "Plane-wave PAW r²SCAN, at a cutoff of 510 eV, with no spin–orbit coupling, zero-point energy, tunnelling or entropy. The periodic cell has 152 sites and one defect, 7.9 Å from its images. Its size is fixed, as are the atoms at its second boundary, 13.4 Å away. The perfect crystal's cell has 128 sites, and meshes that are about as dense. A learned potential proposed the defect's forms and the hops between them, some of several atoms at once, within about 4.5 Å of the boundary. An optimiser of ours then relaxed on r²SCAN's forces the forms that might be lowest, and the forms and saddles of the lowest routes, aiming at 0.03 eV/Å, on 6 k-points and with a Gaussian smearing of 0.25 eV. Those runs had no spin. Hops in which atoms pass from site to site in a ring round the cell were left out. Each relaxed hop was traced from end to end, in steps that move no atom by more than about 1 Å, so a short one may have no points but its ends and its top. No frequencies were calculated. Each energy is a single point on 36 k-points, with a search for lower electronic states, extrapolated from a smearing of 0.15 eV. There the program solves a few k-points and interpolates to the rest, and the search's trials take a coarser mesh. The other methods are such single points on r²SCAN's deciding structures, on 36 k-points, scaled to their own volume of TiN: PBEsol (480 eV, lengths × 0.9931) and RPBE (480 eV, lengths × 1.01). Lengths, charges and moments are r²SCAN's. A route is a chain of hops that carries the defect on without end, at least partly along the named direction, and its migration barrier is its highest point over that defect's lowest form. Of the host's atoms only N was sent from site to site, so forms and routes with antisites weren't sought, though any that turned up count. They could raise or lower the barrier. The clean boundary has the crystal's composition, and a strongly bound defect may mean that a real one doesn't. Each migration barrier counts from the lowest state in its own cell, so where the boundary binds the mover it can have a higher one than the crystal and still carry more.", "known_errors": "In random cases without a gap, a second search, twice as hard and on another potential, changed the easiest direction's value by 0.03 eV on average (2% of the mean value), and by over 0.1 eV in 4 of 32, and the other direction's by 0.02 eV on average (1% of the mean value), and by over 0.1 eV in 3 of 32. In tests, mostly of metals' grain boundaries, a new search in a cell of about twice the area changed the easiest direction's value by 0.15 eV on average (8% of the mean value), and by over 0.1 eV in 7 of 12, and the other direction's by 0.13 eV on average (6% of the mean value), and by over 0.1 eV in 3 of 11. One ordered boundary or interface at 0 K isn't a real one, which is more disordered and has many routes.", "lab_check": "Too few measurements could be compared to pass or fail our migration barriers in conducting compounds. The mean error of r²SCAN was 1.56 eV for 3 loosely measured activation energies of guests in films of TiN (205% of their size, with all of ours too high). Such measurements disagree widely, and a film may have open gaps between its grains.", "clean_boundary": {"method": "r²SCAN", "crystal": "rock salt", "sigma": 5, "disorientation_deg": 36.87, "energy_J_m2": 1.994, "excess_volume_A": 0.64, "work_of_separation_J_m2": 2.0, "roomiest_hole_radius_A": 2.1, "roomiest_hole_radius_in_the_bulk_A": 1.83, "repeat_in_coincidence_cells": 1, "found_by": "A search of 609 trials on interatomic potentials, ranked by the learned PET-MAD, varied the grains' slide, the boundary's number of atoms and its repeat, at the crystal's composition. r²SCAN relaxed the lowest candidates, and this is the lowest of those that ended soundly, or the simplest that ties with it. Another form lies within 3% of its energy."}, "doubts": ["Some of these results are doubtful; see the notes after them."], "in_the_perfect_crystal": [{"defect": "the N interstitial", "searched": {"PET-MAD": {"starts": 35, "forms": 3, "paths": 204}, "r²SCAN": {"forms": 3, "paths": 4, "further_tops_looked_at": 3}}, "forms": [{"form": "A", "N_atom_farthest_off_a_site": {"neighbours_A": {"N": [1.34]}, "next_atom_beyond_those_A": 1.93, "Voronoi_volume_A3": 7.8, "from_the_nearest_N_site_A": 0.67, "Bader_charge_e": -1.05}, "over_the_lowest_form_eV": {"r²SCAN": 0.0}}, {"form": "B", "N_atom_farthest_off_a_site": {"neighbours_A": {"N": [1.34]}, "next_atom_beyond_those_A": 1.93, "Voronoi_volume_A3": 7.8, "from_the_nearest_N_site_A": 0.67, "Bader_charge_e": -1.05}, "over_the_lowest_form_eV": {"r²SCAN": 0.0}}, {"form": "C", "N_atom_farthest_off_a_site": {"neighbours_A": {"Ti": [1.86, 1.86, 1.86, 1.87], "N": [2.14, 2.14, 2.14, 2.14]}, "next_atom_beyond_those_A": 3.5, "Voronoi_volume_A3": 6.8, "from_the_nearest_N_site_A": 1.83, "Bader_charge_e": -1.23}, "host_atoms_well_off_their_sites": 1, "over_the_lowest_form_eV": {"r²SCAN": 0.64}}], "main_hops": [{"hop": 1, "between_forms": ["B", "C"], "atoms_that_move_A": [["N", 1.34]], "N_at_the_top": {"neighbours_A": {"N": [1.69, 2.25, 2.25, 2.25], "Ti": [1.87, 1.87, 1.87, 2.16]}, "next_atom_beyond_those_A": 3.2, "Voronoi_volume_A3": 6.9, "Bader_charge_e": -1.08}, "top_over_its_two_ends_eV": {"r²SCAN": [1.24, 0.6]}, "top_over_the_lowest_form_eV": {"r²SCAN": 1.24}}], "lowest_route_in_any_direction": {"hops_in_a_repeat": 2, "repeat_A": 3.0, "highest_hop": 1, "migration_barrier_eV": {"r²SCAN": 1.24, "PBEsol": 1.22, "RPBE": 1.18}}}], "structures": {"of": "the N interstitial, at the boundary, relaxed in r²SCAN", "cell_A": [[4.2322, 6.6917, 0.0], [-4.2322, 6.6917, 0.0], [0.0, 0.0, 26.7021]], "boundary_at_z_A": 13.35, "symbols": "Ti Ti Ti Ti Ti Ti Ti Ti N N N N N N N N Ti Ti Ti Ti Ti Ti Ti Ti Ti Ti Ti Ti Ti Ti Ti Ti Ti Ti Ti Ti Ti Ti Ti Ti Ti Ti Ti Ti Ti Ti Ti Ti Ti Ti Ti Ti Ti Ti Ti Ti Ti Ti Ti Ti Ti Ti Ti Ti Ti Ti Ti Ti Ti Ti Ti Ti Ti Ti Ti Ti Ti Ti Ti Ti Ti Ti Ti Ti N N N N N N N N N N N N N N N N N N N N N N N N N N N N N N N N N N N N N N N N N N N N N N N N N N N N N N N N N N N N N N N N N N N N N", "lowest_form_A": [[0.0, 6.26, 0.69], [2.12, 4.11, 1.06], [2.12, 0.76, 25.64], [0.0, 2.92, 26.01], [0.0, 12.96, 0.69], [2.12, 10.8, 1.06], [2.12, 7.46, 25.64], [0.0, 9.61, 26.01], [2.12, 6.31, 0.65], [0.0, 4.24, 1.18], [0.0, 0.9, 25.52], [2.12, 2.97, 26.06], [2.12, 13.0, 0.65], [0.0, 10.93, 1.18], [0.0, 7.59, 25.52], [2.12, 9.66, 26.06], [0.0, 2.35, 2.11], [2.12, 0.32, 2.57], [0.0, 4.97, 3.26], [2.12, 2.97, 4.02], [0.0, 0.9, 4.61], [2.12, 5.63, 5.3], [0.0, 3.58, 5.95], [2.12, 1.58, 6.64], [0.0, 6.28, 7.28], [2.12, 4.22, 7.93], [0.0, 2.24, 8.66], [2.1, 0.17, 9.28], [0.0, 4.85, 9.9], [2.13, 2.93, 10.74], [0.0, 0.83, 11.21], [1.89, 5.93, 12.54], [0.0, 3.71, 12.66], [0.0, 0.59, 14.09], [2.13, 2.69, 14.48], [0.0, 4.48, 15.44], [2.15, 6.48, 16.03], [0.0, 1.81, 16.69], [2.09, 3.77, 17.45], [0.0, 5.83, 18.05], [2.12, 1.1, 18.75], [0.0, 3.1, 19.4], [2.12, 5.1, 20.06], [0.0, 0.4, 20.75], [2.12, 2.42, 21.38], [0.0, 4.36, 22.08], [2.12, 6.43, 22.67], [0.0, 1.7, 23.43], [2.12, 3.72, 24.14], [0.0, 5.75, 24.56], [-0.0, 9.05, 2.12], [2.12, 7.01, 2.57], [0.0, 11.66, 3.26], [2.12, 9.66, 4.02], [0.0, 7.59, 4.6], [2.12, 12.32, 5.3], [0.0, 10.28, 5.96], [2.11, 8.27, 6.64], [0.0, 12.97, 7.33], [2.12, 10.91, 7.93], [0.0, 8.98, 8.68], [2.13, 6.86, 9.28], [0.0, 11.59, 9.99], [2.1, 9.62, 10.74], [0.0, 7.53, 11.13], [2.35, 12.62, 12.54], [0.0, 10.46, 12.64], [0.0, 7.25, 14.25], [2.1, 9.38, 14.48], [0.0, 11.14, 15.55], [2.08, 13.17, 16.03], [0.0, 8.54, 16.74], [2.14, 10.46, 17.45], [0.0, 12.53, 18.03], [2.11, 7.79, 18.75], [0.0, 9.8, 19.38], [2.12, 11.8, 20.06], [0.0, 7.1, 20.76], [2.12, 9.11, 21.38], [0.0, 11.05, 22.09], [2.12, 13.12, 22.67], [0.0, 8.4, 23.43], [2.12, 10.41, 24.14], [0.0, 12.44, 24.56], [2.12, 2.32, 2.08], [0.0, 0.29, 2.57], [2.12, 4.96, 3.25], [0.0, 2.96, 3.98], [2.12, 0.93, 4.62], [0.0, 5.6, 5.28], [2.12, 3.6, 5.97], [0.0, 1.58, 6.63], [2.12, 6.25, 7.28], [0.0, 4.24, 7.92], [2.12, 2.24, 8.66], [0.0, 0.22, 9.32], [2.13, 4.88, 9.94], [0.0, 2.87, 10.7], [2.14, 0.85, 11.24], [0.0, 5.61, 11.62], [2.12, 3.68, 12.68], [2.12, 0.54, 14.08], [0.0, 2.55, 14.58], [2.12, 4.47, 15.5], [0.0, 6.52, 16.12], [2.12, 1.81, 16.7], [0.0, 3.8, 17.44], [2.12, 5.8, 18.06], [0.0, 1.11, 18.72], [2.12, 3.1, 19.42], [0.0, 5.1, 20.07], [2.12, 0.42, 20.71], [0.0, 2.39, 21.42], [2.12, 4.39, 22.07], [0.0, 6.41, 22.7], [2.12, 1.7, 23.43], [0.0, 3.7, 24.14], [2.12, 5.72, 24.6], [2.12, 9.01, 2.08], [0.0, 6.98, 2.57], [2.12, 11.65, 3.25], [0.0, 9.65, 3.99], [2.12, 7.62, 4.62], [0.0, 12.29, 5.29], [2.12, 10.3, 5.97], [0.0, 8.28, 6.64], [2.12, 12.94, 7.28], [0.0, 10.95, 7.98], [2.12, 8.93, 8.66], [0.0, 6.92, 9.24], [2.1, 11.57, 9.94], [0.0, 9.62, 10.76], [2.1, 7.54, 11.24], [0.0, 12.44, 12.25], [2.12, 10.37, 12.68], [2.12, 7.23, 14.08], [0.0, 9.33, 14.58], [2.11, 11.17, 15.5], [0.0, 13.19, 15.98], [2.12, 8.5, 16.7], [0.0, 10.5, 17.42], [2.12, 12.49, 18.06], [0.0, 7.8, 18.74], [2.12, 9.79, 19.42], [0.0, 11.79, 20.06], [2.12, 7.11, 20.71], [0.0, 9.09, 21.41], [2.12, 11.08, 22.07], [0.0, 13.1, 22.7], [2.12, 8.4, 23.43], [0.0, 10.39, 24.14], [2.12, 12.41, 24.6], [0.0, 5.37, 13.74]], "top_of_the_easiest_route_A": [[0.0, 6.26, 0.69], [2.12, 4.11, 1.06], [2.12, 0.76, 25.64], [0.0, 2.92, 26.01], [0.0, 12.96, 0.69], [2.12, 10.8, 1.06], [2.12, 7.46, 25.64], [0.0, 9.61, 26.01], [2.12, 6.31, 0.65], [0.0, 4.24, 1.18], [0.0, 0.9, 25.52], [2.12, 2.97, 26.06], [2.12, 13.0, 0.65], [0.0, 10.93, 1.18], [0.0, 7.59, 25.52], [2.12, 9.66, 26.06], [0.0, 2.39, 2.13], [2.12, 0.36, 2.56], [-0.0, 5.03, 3.26], [2.12, 3.05, 4.02], [0.0, 0.98, 4.61], [2.12, 5.73, 5.32], [-0.0, 3.71, 5.94], [2.12, 1.71, 6.63], [0.0, 6.4, 7.31], [2.11, 4.39, 7.94], [-0.0, 2.41, 8.63], [2.08, 0.35, 9.24], [0.0, 5.1, 9.94], [2.18, 3.04, 10.6], [0.01, 1.08, 11.29], [2.1, 5.98, 12.18], [0.16, 3.78, 12.42], [0.02, 0.15, 13.94], [1.97, 2.53, 14.31], [0.16, 4.46, 15.75], [2.17, 6.42, 15.93], [0.01, 1.59, 16.81], [2.14, 3.58, 17.48], [-0.01, 5.7, 18.14], [2.13, 0.94, 18.76], [0.0, 2.96, 19.43], [2.12, 4.98, 20.08], [-0.0, 0.29, 20.74], [2.12, 2.32, 21.4], [-0.0, 4.28, 22.1], [2.12, 6.35, 22.69], [-0.0, 1.64, 23.45], [2.12, 3.68, 24.14], [0.0, 5.71, 24.58], [-0.0, 9.08, 2.13], [2.12, 7.05, 2.56], [0.0, 11.72, 3.27], [2.11, 9.74, 4.02], [0.0, 7.67, 4.6], [2.11, 12.42, 5.32], [0.0, 10.39, 5.94], [2.11, 8.4, 6.62], [-0.0, 13.08, 7.29], [2.12, 11.07, 7.94], [-0.01, 9.12, 8.64], [2.16, 7.05, 9.23], [0.0, 11.79, 10.02], [2.05, 9.74, 10.67], [-0.0, 7.72, 11.11], [2.15, 12.62, 12.16], [-0.05, 10.51, 12.63], [-0.02, 7.0, 14.04], [2.4, 9.51, 14.24], [-0.05, 10.93, 15.53], [2.06, 13.03, 15.98], [-0.01, 8.33, 16.66], [2.1, 10.27, 17.42], [-0.0, 12.36, 18.06], [2.11, 7.64, 18.77], [-0.01, 9.66, 19.4], [2.11, 11.67, 20.08], [0.0, 6.99, 20.76], [2.11, 9.01, 21.41], [0.0, 10.97, 22.1], [2.11, 13.04, 22.69], [0.0, 8.34, 23.45], [2.12, 10.37, 24.14], [-0.0, 12.41, 24.58], [2.12, 2.36, 2.09], [0.0, 0.34, 2.56], [2.12, 5.02, 3.26], [0.0, 3.03, 3.99], [2.12, 1.01, 4.62], [0.0, 5.7, 5.28], [2.12, 3.72, 5.98], [0.0, 1.7, 6.61], [2.12, 6.39, 7.27], [-0.0, 4.39, 7.95], [2.11, 2.39, 8.62], [0.0, 0.38, 9.28], [2.12, 5.08, 9.98], [-0.01, 3.07, 10.53], [2.13, 1.05, 11.19], [0.02, 5.91, 12.03], [2.14, 3.78, 12.62], [2.15, 0.22, 14.01], [0.07, 1.9, 13.18], [2.12, 4.26, 15.53], [0.01, 6.41, 16.02], [2.11, 1.63, 16.69], [-0.0, 3.6, 17.53], [2.12, 5.65, 18.06], [0.0, 0.96, 18.74], [2.12, 2.96, 19.44], [-0.0, 4.98, 20.1], [2.12, 0.3, 20.73], [0.0, 2.29, 21.44], [2.12, 4.31, 22.09], [-0.0, 6.34, 22.72], [2.12, 1.64, 23.46], [0.0, 3.66, 24.13], [2.12, 5.68, 24.63], [2.12, 9.05, 2.09], [0.0, 7.03, 2.56], [2.12, 11.71, 3.26], [0.0, 9.72, 3.99], [2.12, 7.7, 4.62], [0.0, 12.39, 5.28], [2.11, 10.41, 5.98], [0.0, 8.4, 6.62], [2.12, 13.08, 7.27], [0.0, 11.1, 7.98], [2.12, 9.08, 8.62], [0.0, 7.08, 9.26], [2.12, 11.78, 9.99], [-0.0, 9.78, 10.7], [2.12, 7.76, 11.19], [-0.0, 12.51, 12.09], [2.03, 10.45, 12.54], [2.09, 6.89, 13.99], [-0.05, 9.09, 14.48], [2.01, 10.99, 15.58], [0.0, 13.0, 16.0], [2.13, 8.33, 16.7], [-0.0, 10.32, 17.42], [2.11, 12.34, 18.06], [0.0, 7.67, 18.73], [2.12, 9.66, 19.43], [-0.0, 11.66, 20.08], [2.11, 7.0, 20.73], [0.0, 8.99, 21.42], [2.11, 11.0, 22.08], [0.0, 13.03, 22.71], [2.12, 8.33, 23.46], [0.0, 10.35, 24.13], [2.12, 12.37, 24.62], [-0.34, 4.14, 14.12]]}, "notes_on_the_results": {"doubts": ["The migration barrier in the easiest direction may be too high, as a route that might be lower wasn't finished.", "The migration barrier along [001] may be too high, as a route that might be lower wasn't finished."]}, "run_times": ["search for forms and paths on the learned potential PET-MAD, 3 runs (129 to 153 atoms): 46 to 2,628 s each on 16 vCPUs (AMD EPYC, AMD EPYC 9755, Intel Xeon).", "r²SCAN relaxations of forms, paths and saddles in the DFT code, 41 runs (129 to 153 atoms): 230 to 9,720 s each on 8 vCPUs (AMD EPYC, AMD EPYC 9755, Intel Xeon).", "search for forms and paths on the learned potential PET-MAD, 24 runs (129 to 153 atoms): 2 to 3,298 s each on 8 vCPUs (AMD EPYC, Intel Xeon).", "r²SCAN relaxations of forms, paths and saddles in the DFT code, 10 runs (129 to 153 atoms): 17 to 100 s each on one H100.", "force constants on the learned potential PET-MAD, from which DFT's optimiser starts, 3 runs (129 to 153 atoms): 42 to 45 s each on 8 vCPUs (AMD EPYC 9755, Intel Xeon).", "r²SCAN single point, with a search for lower electronic states, in the DFT code, 14 runs (129 to 153 atoms): 29 to 62 s each on one H100.", "PBEsol stresses of the perfect crystal, for its lattice, in the DFT code (2 atoms): 5 s on 16 vCPUs (AMD EPYC).", "PBEsol single point, with a search for lower electronic states, in the DFT code, 6 runs (129 to 153 atoms): 19 to 27 s each on one H100.", "RPBE stresses of the perfect crystal, for its lattice, in the DFT code (2 atoms): 5 s on 16 vCPUs (AMD EPYC).", "RPBE single point, with a search for lower electronic states, in the DFT code, 6 runs (129 to 153 atoms): 18 to 24 s each on one H100.", "r²SCAN single point, with a search for lower electronic states, in the DFT code, 2 runs (128 to 152 atoms): 316 to 600 s each on 16 vCPUs (AMD EPYC).", "PBEsol single point, with a search for lower electronic states, in the DFT code, 2 runs (128 to 152 atoms): 151 to 347 s each on 16 vCPUs (AMD EPYC).", "RPBE single point, with a search for lower electronic states, in the DFT code, 2 runs (128 to 152 atoms): 141 to 306 s each on 16 vCPUs (AMD EPYC)."]}